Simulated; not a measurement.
{"series": "Paramagnetic defects on a site of Ga in wurtzite GaN, at the charge +2", "what_changes": "what is there (a small v is a vacancy)", "about": "These values are gathered from the members' own records, and the series may have further members that aren't given here. A pair of members is compared in the methods that have both. The methods disagree on it if two put it in opposite orders, each by more than any stated margin, and it's otherwise too close to tell if one is within that margin. Signs are counted likewise. A percentage is null where the mean size is within the margin. Agreement between methods doesn't show that they're right.", "quantities": [{"quantity": "the principal hyperfine coupling of ⁶⁹Ga, for the shell and along the axis where it's largest in HSE06, in MHz", "methods_and_checks": ["These are calculated by DFT in VASP, in HSE06, a dielectric-dependent PBE0, r²SCAN and PBEsol, all at HSE06's static structure, with no spin–orbit coupling. Even in the hybrids, a small isotropic part can be off by tens of per cent or more for that reason, as each record's tests on radicals show. Each cell has one k-point. For the same spin density a coupling goes as 1/S. Against measured couplings, HSE06's median error in size was 7% for nuclei other than transition-metal guests' own, which passed our check, and 39% for those, which missed it: d³ and d⁵ ions were too small, and the d⁷ and d⁸ ions of Co, Ni and Cu too large."], "members": [{"member": "Mn_Ga, S = 1", "HSE06": 29.7, "DD-PBE0": 28.0, "r²SCAN": 30.8, "PBEsol": 29.5}, {"member": "Mo_Ga, S = 1/2", "HSE06": 82.1, "DD-PBE0": 86.6, "r²SCAN": 99.8, "PBEsol": 107.0}, {"member": "Os_Ga, S = 1/2", "note": "the PAW file's error in its metal's a is large", "HSE06": 61.0, "DD-PBE0": 64.1, "r²SCAN": 72.3, "PBEsol": 78.1}, {"member": "Pt_Ga, S = 1/2", "note": "the PAW file's error in its metal's a is large. In PBEsol this coupling differs between the one k-point and a mesh by 17% of the larger.", "HSE06": 19.8, "DD-PBE0": 21.8, "r²SCAN": 25.6, "PBEsol": 31.0}, {"member": "Re_Ga, S = 1", "HSE06": 50.9, "DD-PBE0": 53.4, "r²SCAN": 60.0, "PBEsol": 64.2}, {"member": "Ru_Ga, S = 1/2", "HSE06": 50.4, "DD-PBE0": 53.5, "r²SCAN": 62.3, "PBEsol": 66.1}, {"member": "Tc_Ga, S = 1", "HSE06": 38.9, "DD-PBE0": 40.9, "r²SCAN": 46.8, "PBEsol": 50.2}, {"member": "W_Ga, S = 1/2", "note": "the PAW file's error in its metal's a is large", "HSE06": 146.0, "DD-PBE0": 153.0, "r²SCAN": 172.0, "PBEsol": 183.0}], "agreement": {"margin": 1.0, "all methods": {"on_each_member's_sign": {"agree": 8, "disagree": 0}, "on_each_pair's_order": {"agree": 26, "disagree": 1, "too_close_to_tell": 1}}, "DD-PBE0 against HSE06": {"on_each_member's_sign": {"agree": 8, "disagree": 0}, "on_each_pair's_order": {"agree": 27, "disagree": 0, "too_close_to_tell": 1}, "mean_difference": 2.81, "mean_absolute_difference_as_percent_of_the_mean_size": 5.4, "mean_absolute_difference_in_changes_between_members_as_percent_of_their_mean_size": 6.4}, "r²SCAN against HSE06": {"on_each_member's_sign": {"agree": 8, "disagree": 0}, "on_each_pair's_order": {"agree": 27, "disagree": 0, "too_close_to_tell": 1}, "mean_difference": 11.3, "mean_absolute_difference_as_percent_of_the_mean_size": 19.0, "mean_absolute_difference_in_changes_between_members_as_percent_of_their_mean_size": 20.5}, "PBEsol against HSE06": {"on_each_member's_sign": {"agree": 8, "disagree": 0}, "on_each_pair's_order": {"agree": 26, "disagree": 1, "too_close_to_tell": 1}, "mean_difference": 16.3, "mean_absolute_difference_as_percent_of_the_mean_size": 27.3, "mean_absolute_difference_in_changes_between_members_as_percent_of_their_mean_size": 28.8}}}, {"quantity": "the principal hyperfine coupling of ¹⁴N, for the shell and along the axis where it's largest in HSE06, in MHz", "methods_and_checks": ["These are calculated by DFT in VASP, in HSE06, a dielectric-dependent PBE0, r²SCAN and PBEsol, all at HSE06's static structure, with no spin–orbit coupling. Even in the hybrids, a small isotropic part can be off by tens of per cent or more for that reason, as each record's tests on radicals show. Each cell has one k-point. For the same spin density a coupling goes as 1/S. Against measured couplings, HSE06's median error in size was 7% for nuclei other than transition-metal guests' own, which passed our check, and 39% for those, which missed it: d³ and d⁵ ions were too small, and the d⁷ and d⁸ ions of Co, Ni and Cu too large."], "members": [{"member": "Mn_Ga, S = 1", "HSE06": -8.39, "DD-PBE0": -6.67, "r²SCAN": -4.67, "PBEsol": -3.87}, {"member": "Mo_Ga, S = 1/2", "HSE06": -5.54, "DD-PBE0": -5.44, "r²SCAN": -3.09, "PBEsol": -5.12}, {"member": "Os_Ga, S = 1/2", "note": "the PAW file's error in its metal's a is large", "HSE06": 8.51, "DD-PBE0": 8.22, "r²SCAN": 11.5, "PBEsol": 7.47}, {"member": "Pt_Ga, S = 1/2", "note": "the PAW file's error in its metal's a is large", "HSE06": 38.5, "DD-PBE0": 36.7, "r²SCAN": 42.6, "PBEsol": 30.7}, {"member": "Re_Ga, S = 1", "HSE06": -4.69, "DD-PBE0": -4.55, "r²SCAN": -1.37, "PBEsol": -4.02}, {"member": "Ru_Ga, S = 1/2", "HSE06": 8.96, "DD-PBE0": 8.82, "r²SCAN": 11.9, "PBEsol": 7.92}, {"member": "Tc_Ga, S = 1", "HSE06": -4.43, "DD-PBE0": -4.33, "r²SCAN": -1.27, "PBEsol": -3.84}, {"member": "W_Ga, S = 1/2", "note": "the PAW file's error in its metal's a is large", "HSE06": -5.67, "DD-PBE0": -5.53, "r²SCAN": -2.71, "PBEsol": -5.11}], "agreement": {"margin": 1.0, "all methods": {"on_each_member's_sign": {"agree": 8, "disagree": 0}, "on_each_pair's_order": {"agree": 19, "disagree": 2, "too_close_to_tell": 7}}, "DD-PBE0 against HSE06": {"on_each_member's_sign": {"agree": 8, "disagree": 0}, "on_each_pair's_order": {"agree": 23, "disagree": 0, "too_close_to_tell": 5}, "mean_difference": -0.00375, "mean_absolute_difference_as_percent_of_the_mean_size": 5.2, "mean_absolute_difference_in_changes_between_members_as_percent_of_their_mean_size": 6.2}, "r²SCAN against HSE06": {"on_each_member's_sign": {"agree": 8, "disagree": 0}, "on_each_pair's_order": {"agree": 23, "disagree": 0, "too_close_to_tell": 5}, "mean_difference": 3.21, "mean_absolute_difference_as_percent_of_the_mean_size": 30.3, "mean_absolute_difference_in_changes_between_members_as_percent_of_their_mean_size": 3.8}, "PBEsol against HSE06": {"on_each_member's_sign": {"agree": 8, "disagree": 0}, "on_each_pair's_order": {"agree": 19, "disagree": 2, "too_close_to_tell": 7}, "mean_difference": -0.39, "mean_absolute_difference_as_percent_of_the_mean_size": 19.6, "mean_absolute_difference_in_changes_between_members_as_percent_of_their_mean_size": 22.5}}}]}